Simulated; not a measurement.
{"material": "R-3m Ba₂NF(0001) on P-3m1 ZrSe₂(0001)", "family": "junctions of semiconductors and insulators", "design": {"substrate": "ZrSe2", "film": "Ba2NF", "fit": 1}, "method": "One abrupt interface between two stoichiometric slabs in vacuum, at 0 K, with the film strained to the substrate. Indices are on the axes of each space group's standard setting. Each crystal was relaxed beforehand in r²SCAN+rVV10 in VASP. The learned potential PET-MAD ranked its faces and endings, and with D3 chose the arrangement, and but for magnetic metals and some other magnets set the film's thinning and inner displacements and each slab's far face, which DFT holds as they are. r²SCAN+rVV10 in our DFT code (PAW, 480 eV, dipole correction) relaxed up to 6 Å on each side of the interface, and the same atoms of each slab alone, for up to three pairs of endings. The values are those of the pair with the highest work of separation less the cost of its two cuts, which is the potential's less what the bare slabs gain in DFT. Band edges are those of the unstrained bulk crystals in HSE06, plus any spin–orbit shift from r²SCAN in VASP, lined up by the atoms' potentials in each slab's middle, and followed to the interface along any field there.", "check_against_measurements": {"summary": "The valence offsets were compared with published measurements on 103 pairs, whatever face was measured, and the conduction offsets on 40, many of them derived from measured gaps. They were 0.91 and 0.93 eV off (root mean square). Half of the valence offsets were within 0.38 eV, but 19 missed by over 1 eV, and the worst by 3.9 eV. Sorted afterwards, those with a face that is said to be made neutral by a partly filled plane, or with a warning of a field, did no better than predicting no change, and those with a gap of over 6 eV were about 1.2 eV off. The work and the dipole are unchecked. About a fifth of the library was added after this comparison: most of its magnets, ordered alloys and semimetals, every crystal of over 24 atoms, and those with Pr, Nd or a noble gas.", "properties": {"valence offset": {"bar": "missed, with a mean error in a change of 0.92 eV, against a bar of 0.35 and 1.76 for predicting no change", "least_change_taken_as_resolved": "0.95 eV"}, "conduction offset": {"bar": "missed, with a mean error in a change of 0.70 eV, against a bar of 0.35 and 1.42 for predicting no change", "least_change_taken_as_resolved": "0.95 eV"}}}, "known_limit": "Our DFT code often warns that a k-mesh, which is shifted off Γ, lacks the crystal's symmetry. For 107 bulk crystals with that warning, the HSE06 gaps were within 0.1 eV of VASP's. Its effect on the slabs is untested.", "warnings": ["Nothing tests how far the two crystals would react in time, or whether this interface could be grown. Other faces, endings or oxygen contents can give very different values."], "caution": "Some of these results are doubtful; see the notes after them.", "substrate": {"formula": "ZrSe2", "space_group": "P-3m1", "lattice_lengths_A": [3.796, 3.796, 6.192], "face": "(0001)", "cells_in_the_ending": 1, "outer_planes_before_relaxing": "Se, Zr at 1.6 Å", "on_the_relaxed_bare_face": "each element's outermost atom lies at a depth of 0.0 Å for Se and 1.6 Å for Zr", "hse06_gap_eV": 0.85, "r2scan_rvv10_gap_without_spin_orbit_coupling_eV": 0.6, "spin_orbit_coupling_included": true, "bare_ionisation_energy_eV": 5.94, "bare_electron_affinity_eV": 5.09}, "film": {"formula": "Ba2NF", "space_group": "R-3m", "lattice_lengths_A": [3.977, 3.977, 19.709], "face": "(0001)", "cells_in_the_ending": 2, "outer_planes_before_relaxing": "F, Ba₂ at 1.8 Å", "on_the_relaxed_bare_face": "each element's outermost atom lies at a depth of 0.0 Å for F, 1.3 Å for Ba and 2.8 Å for N", "note": "The lattice lengths are the unstrained crystal's, and the bare levels the strained film's.", "hse06_gap_eV": 1.84, "r2scan_rvv10_gap_without_spin_orbit_coupling_eV": 1.1, "spin_orbit_coupling_included": true, "bare_ionisation_energy_eV": 3.57, "bare_electron_affinity_eV": 1.73}, "fit": "2 cells of Ba₂NF(0001) on 2 of ZrSe₂(0001), with [11-20] along [11-20], in 25.0 Å² and 56 atoms; the film is strained by −4.5% and −4.5% in the plane and +3.9% along its normal", "values": {"valence_offset_eV": 0.27, "conduction_offset_eV": 1.26, "work_of_separation_J_per_m2": 0.58, "shortest_distance_across_A": 3.07, "interface_dipole_eV": -2.09, "alignment": "staggered (type II), with the lower conduction edge in ZrSe₂ and the higher valence edge in Ba₂NF"}, "standard_errors": {"valence_offset_eV": 0.2, "conduction_offset_eV": 0.2, "interface_dipole_eV": 0.2}, "definitions": {"valence_offset_eV": "The film's valence edge less the substrate's.", "conduction_offset_eV": "The film's conduction edge less the substrate's.", "work_of_separation_J_per_m2": "The energy to part the interface into two relaxed slabs, with the film still strained.", "shortest_distance_across_A": "The shortest distance between an atom of the substrate and one of the film.", "interface_dipole_eV": "How far joining raises the film's levels against the substrate's, from where a common vacuum level puts them.", "standard_errors": "Rough allowances for tied endings, a field in a slab, charge in r²SCAN's bands or a semimetal's gap on the k-mesh. They aren't statistical, and leave out the method's own error."}, "search": ["the learned potential PET-MAD, with D3's dispersion, relaxed 32 placings, and has a work of separation of 0.73 J/m² for this one", "ZrSe₂ ends, before relaxing and in one cell of its face, in Se, Zr at 1.6 Å", "Ba₂NF(0001) is made neutral by a partly filled outer plane, and ends, before relaxing and in 2 cells of its face, in F, Ba₂ at 1.8 Å"], "other_endings": [], "bonding": "shortest distance across 3.07 Å (F–Se, the film's atom first); contacts within 1.17 times their covalent radii and 0.7 Å of both atoms' shortest: Ba–Se 4.0 per nm² at 3.74 Å", "structure": {"cell_A": [[3.796, 0.0, 0.0], [0.0, 6.575, 0.0], [0.0, 0.0, 64.0]], "symbols": "Se Zr Se Se Zr Se Se Zr Se Se Zr Se Se Zr Se Se Zr Se Se Zr Se Se Zr Se F Ba Ba N N Ba Ba F F Ba Ba N N Ba Ba F F Ba Ba N N Ba Ba F F Ba Ba N N Ba Ba F", "substrate_atoms": 24, "positions_from_the_learned_potential_A": [[1.9, 1.1, 6.96], [3.79, 6.57, 8.53], [3.79, 2.19, 10.08], [1.9, 1.1, 13.1], [0.0, 0.0, 14.67], [3.8, 2.19, 16.24], [1.9, 1.1, 19.3], [0.0, 0.0, 20.86], [3.8, 2.19, 22.43], [1.91, 1.13, 25.42], [0.02, 6.57, 26.93], [0.02, 2.15, 28.62], [0.0, 4.38, 6.96], [1.89, 3.28, 8.53], [1.9, 5.48, 10.08], [-0.0, 4.38, 13.1], [1.9, 3.29, 14.67], [1.9, 5.48, 16.24], [-0.0, 4.38, 19.3], [1.9, 3.29, 20.86], [1.9, 5.48, 22.43], [0.02, 4.35, 25.45], [1.91, 3.3, 27.02], [1.92, 5.52, 28.55], [1.96, 3.33, 57.04], [1.96, 1.14, 55.62], [0.06, 4.44, 55.67], [0.05, 2.25, 54.21], [1.94, 5.55, 53.9], [0.05, 0.07, 52.48], [1.96, 3.36, 52.56], [0.05, 4.45, 50.58], [1.95, 1.16, 50.58], [0.05, 2.26, 48.72], [1.95, 5.54, 48.72], [1.95, 3.35, 47.17], [0.05, 0.07, 47.17], [1.95, 1.16, 45.61], [0.05, 4.45, 45.61], [1.95, 5.54, 43.76], [0.05, 2.26, 43.76], [1.95, 3.35, 41.9], [0.05, 0.06, 41.9], [0.05, 4.45, 40.34], [1.95, 1.16, 40.34], [0.05, 2.26, 38.79], [1.95, 5.54, 38.79], [0.05, 0.06, 36.93], [1.95, 3.35, 36.93], [0.04, 4.46, 34.86], [1.94, 1.12, 34.98], [1.94, 5.59, 33.25], [0.03, 2.27, 33.64], [1.93, 3.22, 31.79], [0.04, 0.06, 31.75], [0.03, 4.4, 30.74]], "relaxed_positions_A": [[1.9, 1.1, 6.96], [3.79, 6.57, 8.53], [3.79, 2.19, 10.08], [1.9, 1.1, 13.1], [0.0, 0.0, 14.67], [3.8, 2.19, 16.24], [1.9, 1.1, 19.3], [0.0, 0.0, 20.86], [3.8, 2.19, 22.43], [1.91, 1.12, 25.44], [0.02, 6.57, 26.97], [0.02, 2.15, 28.65], [0.0, 4.38, 6.96], [1.89, 3.28, 8.53], [1.9, 5.48, 10.08], [0.0, 4.38, 13.1], [1.9, 3.29, 14.67], [1.9, 5.48, 16.24], [0.0, 4.38, 19.3], [1.9, 3.29, 20.86], [1.9, 5.48, 22.43], [0.02, 4.34, 25.47], [1.91, 3.29, 27.05], [1.91, 5.52, 28.58], [1.94, 3.35, 56.95], [1.94, 1.16, 55.54], [0.05, 4.45, 55.59], [0.04, 2.27, 54.13], [1.93, 5.56, 53.81], [0.04, 0.08, 52.39], [1.94, 3.37, 52.48], [0.03, 4.46, 50.5], [1.93, 1.18, 50.5], [0.03, 2.27, 48.64], [1.93, 5.56, 48.64], [1.93, 3.37, 47.08], [0.04, 0.08, 47.08], [1.93, 1.18, 45.53], [0.03, 4.46, 45.53], [1.93, 5.56, 43.67], [0.03, 2.27, 43.67], [1.93, 3.37, 41.81], [0.03, 0.08, 41.81], [0.04, 4.46, 40.26], [1.93, 1.18, 40.26], [0.03, 2.27, 38.71], [1.93, 5.56, 38.71], [0.03, 0.08, 36.85], [1.93, 3.37, 36.85], [0.03, 4.49, 34.86], [1.93, 1.13, 34.98], [1.93, 5.58, 33.23], [0.03, 2.27, 33.64], [1.93, 3.22, 31.78], [0.03, 0.06, 31.75], [0.03, 4.4, 30.74]], "largest_force_eV_per_A": 0.019}, "notes_on_the_results": {"warnings": ["In the slab of Ba₂NF, the elements' potentials have shifted from the bulk's by amounts that differ by 0.29 eV, and their mean places its edges.", "Ba₂NF's bare levels, and so the dipole, are those of its partly filled plane, and may be far from a real surface's. So may the line-up, where the crystals hardly bond.", "In r²SCAN's narrower gaps the two crystals' bands overlap, so charge that passes between them may make the offsets too small."]}, "run_times": ["structure search with the learned potential PET-MAD and D3 (56 atoms): 79 s on 16 vCPUs (AMD EPYC).", "r²SCAN+rVV10 potentials and edges of a bulk crystal in our DFT code, 2 runs (3 to 4 atoms): 5 to 6 s each on 16 vCPUs (AMD EPYC).", "HSE06 band edges of a bulk crystal in our DFT code, 2 runs (3 to 4 atoms): 5 to 7 s each on 16 vCPUs (AMD EPYC).", "r²SCAN+rVV10 relaxation of a slab in our DFT code, 3 runs (24 to 56 atoms): 65 to 654 s each on 16 vCPUs (Intel Xeon).", "r²SCAN+rVV10 single point of a slab in our DFT code, 3 runs (24 to 56 atoms): 29 to 308 s each on 16 vCPUs (Intel Xeon)."]}